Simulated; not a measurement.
{"formula": "Ag7Ge", "space_group": "Fm-3m", "property": "orbital make-up of the electronic states", "method": {"name": "r²SCAN, with Löwdin's projections of the states", "program": "our DFT code", "known_error": "In our tests on 61 crystals, our DFT code and VASP agreed within 0.05 eV on a centre and 1 point on a share nine times in ten, but another choice of orbitals often changes a share by 10 to 60% of itself, and typically moves a centre by 0.1 eV, or by 0.3 for an early metal's d and 0.7 for a metal's p."}, "notes": ["Our DFT code projects the states on free atoms' orbitals, made orthogonal by Löwdin's method, and our own script averages over energy, so counts and shares are approximate.", "A shell's centre is the mean energy of the middle 80% of its filled states, over all its element's atoms, and its marks are the means around their 10% and 90% points. Its count includes its share of the bonds, so a formally empty shell has one too.", "Energies are from the Fermi level, and states are counted down to −12 eV, or −17 for Ge 4s and Ge 4p. A shell may have gaps between its marks, so its centre is a mean and needn't be a level. Weight in a distant band can pull a mark far out, and the centre too.", "Densities of states are of both spins, and are converged to about 5%, except beside narrow peaks and in dips. Those at the Fermi level are averaged over about 0.1 eV, so beside a steep edge they take in its tail."], "caution": "Some of these results are doubtful; see the notes after them.", "values": {"filled_shells": {"Ag 4d": {"electrons_per_atom": 9.9, "centre_eV": -4.89, "lower_mark_eV": -6.3, "upper_mark_eV": -3.6}, "Ge 4s": {"electrons_per_atom": 1.8, "centre_eV": -8.34, "lower_mark_eV": -10.0, "upper_mark_eV": -2.1}, "Ge 4p": {"electrons_per_atom": 3.2, "centre_eV": -3.42, "lower_mark_eV": -6.4, "upper_mark_eV": -0.6}}, "states_at_the_fermi_level_per_eV_per_atom": 0.27, "mean_states_per_eV_per_atom_in_ranges_from_the_fermi_level": {"−1.5 to 0 eV": 0.28, "−0.3 to 0 eV": 0.29, "0 to 0.3 eV": 0.25, "0 to 1.5 eV": 0.28}, "shares_at_the_fermi_level_percent": {"Ge 4p": 26, "Ag 4d": 14, "Ge 4s": 4, "the rest": 56}, "states_at_the_fermi_level_per_eV_per_atom_of_its_element": {"Ag 4d": 0.044, "Ge 4s": 0.084, "Ge 4p": 0.57}}, "structure": {"cell": {"a": 8.213}, "sites": [["Ag", "4a", 0, 0, 0], ["Ag", "24d", 0, 0.25, 0.25], ["Ge", "4b", 0.5, 0.5, 0.5]], "relaxed_in": "r²SCAN", "starting_structure": "a guess, made by putting other elements into a known structure and scaling its cell"}, "ground_state": {"method": "r²SCAN", "program": "our DFT code", "energy_above_hull_meV_per_atom": 69, "magnetic_order": "none"}, "notes_on_the_results": {"notes": ["Within 1.5 eV of the Fermi level the density of states, per eV and atom and averaged over about 0.1 eV, is highest (0.37) at −0.85 eV. Within 1.5 eV of the Fermi level it is lowest (0.21) at −0.40 eV.", "The rest of the states lies in shells that aren't named, such as most elements' outer s, or in no orbital, as between the atoms. At the Fermi level it is so large that the named shells are a poor description. Most metals' empty p shells aren't projected on, so their neighbours' counts and shares take in part of that weight."]}, "run_times": {"this_property": ["Our DFT code, r²SCAN single point with density of states (8 atoms, 8×8×8 k-mesh, 14×14×14 k-mesh for the density of states): 24 s on 4 vCPUs (AMD EPYC)."]}}